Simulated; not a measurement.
{"subject": "Diffusion of S along the Σ7 (321)[-111] symmetric tilt boundary of Rh (fcc)", "series": ["Solutes and the host's own atoms diffusing along the Σ7 (321)[-111] symmetric tilt boundary of Rh (fcc), in which the moving element changes", "Diffusion of S along grain boundaries of Rh (fcc), in which the boundary changes", "Diffusion of S along the Σ7 (321)[-111] symmetric tilt boundary of metals, in which the host changes"], "method": "Plane-wave PAW r²SCAN, at a cutoff of 450 eV, with no spin–orbit coupling, zero-point energy, tunnelling or entropy. The periodic cell has 144 sites and one defect, 8.5 Å from its images. Its size is fixed, as are the atoms at its second boundary, 12.4 Å away. The perfect crystal's cell has 108 sites, and meshes that are about as dense. A learned potential proposed the defect's forms and the hops between them, some of several atoms at once, within about 4.5 Å of the boundary. An optimiser of ours then relaxed on r²SCAN's forces the forms that might be lowest, and the forms and saddles of the lowest routes, aiming at 0.03 eV/Å, on 5 k-points and with a Gaussian smearing of 0.25 eV. Those runs had no spin. It passed by those of the host's hops that the potential, corrected by the case's DFT results, put about 0.3 eV or more under their route's top. Hops in which atoms pass from site to site in a ring round the cell were left out. Each relaxed hop was traced from end to end, in steps that move no atom by more than about 1 Å, so a short one may have no points but its ends and its top. No frequencies were calculated. Each energy is a single point on 29 k-points, with a search for lower electronic states, extrapolated from a smearing of 0.15 eV. There the program solves a few k-points and interpolates to the rest, and the search's trials take a coarser mesh. The other methods are such single points on r²SCAN's deciding structures, on 29 k-points, scaled to their own volume of Rh: PBEsol (360 eV, lengths × 0.9943) and RPBE (360 eV, lengths × 1.0142). Lengths, charges and moments are r²SCAN's. A route is a chain of hops that carries S on without end, at least partly along the named direction, and its migration barrier is its highest point over that defect's lowest form. A guest and its vacancy or extra atom travel together, within about half the cell's width, so routes on which they part are left out. Each activation energy counts from the lowest state in its own cell, so where the boundary binds the mover it can have a higher one than the crystal and still carry more. An activation energy adds the cost of forming that defect from the lowest state of S in the same cell, with the host's atoms taken from or given to the perfect crystal.", "known_errors": "In random cases without a gap, a second search, twice as hard and on another potential, changed the easiest direction's value by 0.03 eV on average (2% of the mean value), and by over 0.1 eV in 4 of 32, and the other direction's by 0.02 eV on average (1% of the mean value), and by over 0.1 eV in 3 of 32. In tests, mostly of metals' grain boundaries, a new search in a cell of about twice the area changed the easiest direction's value by 0.15 eV on average (8% of the mean value), and by over 0.1 eV in 7 of 12, and the other direction's by 0.13 eV on average (6% of the mean value), and by over 0.1 eV in 3 of 11. One ordered boundary or interface at 0 K isn't a real one, which is more disordered and has many routes.", "lab_check": "This sort missed its lab check, of activation energies in metals. Differences between guests in one metal were off by 0.41 eV, or 148% of their measured size. Differences between metals' self-diffusion were off by 0.50 eV, or 54% of their measured size. Most guests' measurements are of the triple product, which includes segregation, and were compared with the route's top over the guest in the perfect crystal. The median of three of our higher-energy boundaries stood for a polycrystal. Each was taken in its easiest direction, though a real polycrystal needs the harder ones too.", "clean_boundary": {"method": "r²SCAN", "crystal": "fcc", "sigma": 7, "disorientation_deg": 38.21, "energy_J_m2": 1.349, "excess_volume_A": 0.25, "work_of_separation_J_m2": 4.01, "roomiest_hole_radius_A": 2.13, "roomiest_hole_radius_in_the_bulk_A": 1.9, "repeat_in_coincidence_cells": 1, "found_by": "A search of 1,778 trials on interatomic potentials, ranked by the learned PET-MAD, varied the grains' slide, the boundary's number of atoms and its repeat, at the crystal's composition. r²SCAN relaxed the lowest candidates, and this is the lowest of those that ended soundly, or the simplest that ties with it."}, "in_the_perfect_crystal": [{"defect": "S on a site", "searched": {"PET-MAD": {"starts": 5, "forms": 1}, "r²SCAN": {"forms": 1}}, "forms": [{"form": "A", "S": {"neighbours_A": {"Rh": [2.33, 2.34, 2.34, 2.34]}, "next_atom_beyond_those_A": 2.76, "Voronoi_volume_A3": 13.6, "from_the_nearest_Rh_site_A": 0.58, "Bader_charge_e": -0.33}, "over_the_lowest_form_eV": {"r²SCAN": 0.0}}], "lowest_form_over_the_lowest_state_of_S_here_eV": {"r²SCAN": 0.0, "PBEsol": 0.0, "RPBE": 0.0}}, {"defect": "S in place of Rh, with one Rh vacancy", "searched": {"PET-MAD": {"starts": 20, "forms": 13, "paths": 156}, "r²SCAN": {"forms": 2, "paths": 8, "further_tops_looked_at": 1}}, "forms": [{"form": "A", "S": {"neighbours_A": {"Rh": [2.31, 2.31, 2.32, 2.32]}, "next_atom_beyond_those_A": 2.85, "Voronoi_volume_A3": 15.9, "from_the_nearest_Rh_site_A": 0.9, "Bader_charge_e": -0.32}, "emptiest_Rh_site_before_it_was_emptied": {"neighbours_A": {"Rh": [2.69, 2.69, 2.69, 2.69, 2.69, 2.69, 2.69, 2.69, 2.69, 2.69, 2.69, 2.69]}, "next_atom_beyond_those_A": 3.8, "Voronoi_volume_A3": 13.7}, "nearest_atom_to_that_site_now_A": 1.79, "S_to_that_A": 1.79, "over_the_lowest_form_eV": {"r²SCAN": 0.0}}, {"form": "B", "S": {"neighbours_A": {"Rh": [2.29, 2.29, 2.42, 2.43]}, "next_atom_beyond_those_A": 2.76, "Voronoi_volume_A3": 14.8, "from_the_nearest_Rh_site_A": 0.54, "Bader_charge_e": -0.34}, "emptiest_Rh_site_before_it_was_emptied": {"neighbours_A": {"Rh": [2.69, 2.69, 2.69, 2.69, 2.69, 2.69, 2.69, 2.69, 2.69, 2.69, 2.69, 2.69]}, "next_atom_beyond_those_A": 3.8, "Voronoi_volume_A3": 13.7}, "nearest_atom_to_that_site_now_A": 2.57, "S_to_that_A": 2.57, "over_the_lowest_form_eV": {"r²SCAN": 0.26}}], "lowest_form_over_the_lowest_state_of_S_here_eV": {"r²SCAN": 1.12, "PBEsol": 1.4, "RPBE": 1.11}, "main_hops": [{"hop": 1, "between_forms": ["B", "A"], "atoms_that_move_A": [["S", 1.7]], "S_at_the_top": {"neighbours_A": {"Rh": [2.27, 2.32, 2.45, 2.57, 2.66, 2.81, 2.86]}, "next_atom_beyond_those_A": 2.94, "Voronoi_volume_A3": 15.0, "Bader_charge_e": -0.35}, "top_over_its_two_ends_eV": {"r²SCAN": [0.01, 0.26]}, "top_over_the_lowest_form_eV": {"r²SCAN": 0.26}}, {"hop": 2, "between_forms": ["B", "A"], "atoms_that_move_A": [["Rh", 2.61]], "Rh_at_the_top": {"neighbours_A": {"S": [2.23], "Rh": [2.47, 2.56, 2.64, 2.64, 2.85]}, "next_atom_beyond_those_A": 3.08, "Voronoi_volume_A3": 17.2, "Bader_charge_e": 0.13}, "top_over_its_two_ends_eV": {"r²SCAN": [0.79, 1.05]}, "top_over_the_lowest_form_eV": {"r²SCAN": 1.05}}], "lowest_route_in_any_direction": {"hops_in_a_repeat": 6, "repeat_A": 2.69, "highest_hop": 2, "migration_barrier_eV": {"r²SCAN": 1.05, "PBEsol": 1.11, "RPBE": 0.96}}}, {"defect": "S as an interstitial, or on a site beside an interstitial Rh atom", "searched": {"PET-MAD": {"starts": 45, "forms": 3, "paths": 24}, "r²SCAN": {"forms": 2, "paths": 1}}, "forms": [{"form": "A", "S": {"neighbours_A": {"Rh": [2.13, 2.13, 2.13, 2.13, 2.13, 2.13]}, "next_atom_beyond_those_A": 3.34, "Voronoi_volume_A3": 9.7, "from_the_nearest_Rh_site_A": 1.9, "Bader_charge_e": -0.2}, "over_the_lowest_form_eV": {"r²SCAN": 0.0}}, {"form": "B", "S": {"neighbours_A": {"Rh": [2.04, 2.04, 2.04, 2.04]}, "next_atom_beyond_those_A": 3.17, "Voronoi_volume_A3": 11.7, "from_the_nearest_Rh_site_A": 1.64, "Bader_charge_e": -0.05}, "over_the_lowest_form_eV": {"r²SCAN": 1.39}}], "lowest_form_over_the_lowest_state_of_S_here_eV": {"r²SCAN": 0.86, "PBEsol": 1.03, "RPBE": 0.73}, "main_hops": [{"hop": 1, "between_forms": ["B", "A"], "atoms_that_move_A": [["S", 1.64]], "S_at_the_top": {"neighbours_A": {"Rh": [2.01, 2.01, 2.02, 2.27]}, "next_atom_beyond_those_A": 2.67, "Voronoi_volume_A3": 10.9, "Bader_charge_e": -0.14}, "top_over_its_two_ends_eV": {"r²SCAN": [0.48, 1.87]}, "top_over_the_lowest_form_eV": {"r²SCAN": 1.87}}], "lowest_route_in_any_direction": {"hops_in_a_repeat": 2, "repeat_A": 2.69, "highest_hop": 1, "migration_barrier_eV": {"r²SCAN": 1.87, "PBEsol": 1.97, "RPBE": 1.74}}}], "at_the_boundary": [{"defect": "S on a site", "searched": {"PET-MAD": {"starts": 25, "forms": 12}, "r²SCAN": {"forms": 1}}, "forms": [{"form": "A", "S": {"height_A": 0.17, "neighbours_A": {"Rh": [2.29, 2.3, 2.31, 2.31, 2.34, 2.56]}, "next_atom_beyond_those_A": 2.85, "Voronoi_volume_A3": 12.9, "from_the_nearest_Rh_site_A": 0.57, "Bader_charge_e": -0.36}, "over_the_lowest_form_eV": {"r²SCAN": 0.0}}], "lowest_form_over_the_lowest_state_of_S_here_eV": {"r²SCAN": 0.0, "PBEsol": 0.0, "RPBE": 0.0}}, {"defect": "S in place of Rh, with one Rh vacancy", "searched": {"PET-MAD": {"starts": 292, "forms": 313, "paths": 883}, "r²SCAN": {"forms": 14, "paths": 10, "further_tops_looked_at": 22}}, "forms": [{"form": "A", "S": {"height_A": 0.43, "neighbours_A": {"Rh": [2.3, 2.3, 2.31, 2.34, 2.41, 2.43]}, "next_atom_beyond_those_A": 2.8, "Voronoi_volume_A3": 12.6, "from_the_nearest_Rh_site_A": 0.57, "Bader_charge_e": -0.36}, "emptiest_Rh_site_before_it_was_emptied": {"height_A": 0.52, "neighbours_A": {"Rh": [2.48, 2.52, 2.55, 2.58, 2.59, 2.6, 2.61, 2.64, 2.66]}, "next_atom_beyond_those_A": 3.45, "Voronoi_volume_A3": 14.0}, "nearest_atom_to_that_site_now_A": 1.85, "S_to_that_A": 2.92, "over_the_lowest_form_eV": {"r²SCAN": 0.0}}, {"form": "B", "S": {"height_A": 0.25, "neighbours_A": {"Rh": [2.28, 2.28, 2.36, 2.46, 2.53, 2.7]}, "next_atom_beyond_those_A": 3.21, "Voronoi_volume_A3": 15.2, "from_the_nearest_Rh_site_A": 0.93, "Bader_charge_e": -0.36}, "emptiest_Rh_site_before_it_was_emptied": {"height_A": 0.52, "neighbours_A": {"Rh": [2.48, 2.52, 2.55, 2.58, 2.59, 2.6, 2.61, 2.64, 2.66]}, "next_atom_beyond_those_A": 3.45, "Voronoi_volume_A3": 14.0}, "nearest_atom_to_that_site_now_A": 2.05, "S_to_that_A": 2.05, "over_the_lowest_form_eV": {"r²SCAN": 0.06}}, {"form": "C", "S": {"height_A": 0.59, "neighbours_A": {"Rh": [2.26, 2.37, 2.4, 2.41, 2.55]}, "next_atom_beyond_those_A": 2.91, "Voronoi_volume_A3": 15.5, "from_the_nearest_Rh_site_A": 0.53, "Bader_charge_e": -0.35}, "emptiest_Rh_site_before_it_was_emptied": {"height_A": 0.52, "neighbours_A": {"Rh": [2.48, 2.52, 2.55, 2.58, 2.59, 2.6, 2.61, 2.64, 2.66]}, "next_atom_beyond_those_A": 3.45, "Voronoi_volume_A3": 14.0}, "nearest_atom_to_that_site_now_A": 2.04, "S_to_that_A": 2.04, "over_the_lowest_form_eV": {"r²SCAN": 0.07}}, {"form": "D", "S": {"height_A": 0.45, "neighbours_A": {"Rh": [2.17, 2.18, 2.23, 2.28, 2.32, 2.53]}, "next_atom_beyond_those_A": 2.89, "Voronoi_volume_A3": 12.8, "from_the_nearest_Rh_site_A": 2.0, "Bader_charge_e": -0.31}, "emptiest_Rh_site_before_it_was_emptied": {"height_A": 0.52, "neighbours_A": {"Rh": [2.48, 2.52, 2.55, 2.58, 2.59, 2.6, 2.61, 2.64, 2.66]}, "next_atom_beyond_those_A": 3.45, "Voronoi_volume_A3": 14.0}, "nearest_atom_to_that_site_now_A": 2.19, "S_to_that_A": 2.5, "over_the_lowest_form_eV": {"r²SCAN": 0.29}}, {"form": "E", "S": {"height_A": 0.6, "neighbours_A": {"Rh": [2.31, 2.31, 2.32, 2.38, 2.4, 2.59, 2.72, 2.88, 2.94]}, "next_atom_beyond_those_A": 3.42, "Voronoi_volume_A3": 12.9, "from_the_nearest_Rh_site_A": 0.41, "Bader_charge_e": -0.41}, "emptiest_Rh_site_before_it_was_emptied": {"height_A": 0.52, "neighbours_A": {"Rh": [2.48, 2.52, 2.55, 2.58, 2.59, 2.6, 2.61, 2.64, 2.66]}, "next_atom_beyond_those_A": 3.45, "Voronoi_volume_A3": 14.0}, "nearest_atom_to_that_site_now_A": 2.19, "S_to_that_A": 3.21, "over_the_lowest_form_eV": {"r²SCAN": 0.3}}, {"form": "F", "S": {"height_A": 0.42, "neighbours_A": {"Rh": [2.29, 2.3, 2.37, 2.39, 2.53, 2.54]}, "next_atom_beyond_those_A": 2.92, "Voronoi_volume_A3": 14.7, "from_the_nearest_Rh_site_A": 0.48, "Bader_charge_e": -0.36}, "emptiest_Rh_site_before_it_was_emptied": {"height_A": 1.38, "neighbours_A": {"Rh": [2.55, 2.61, 2.63, 2.66, 2.68, 2.68, 2.72, 2.72, 2.73, 2.74, 2.91]}, "next_atom_beyond_those_A": 3.59, "Voronoi_volume_A3": 14.5}, "nearest_atom_to_that_site_now_A": 2.21, "S_to_that_A": 2.21, "over_the_lowest_form_eV": {"r²SCAN": 0.5}}, {"form": "G", "S": {"height_A": 0.51, "neighbours_A": {"Rh": [2.19, 2.21, 2.23, 2.25, 2.25, 2.31]}, "next_atom_beyond_those_A": 2.74, "Voronoi_volume_A3": 11.7, "from_the_nearest_Rh_site_A": 2.07, "Bader_charge_e": -0.33}, "emptiest_Rh_site_before_it_was_emptied": {"height_A": 0.52, "neighbours_A": {"Rh": [2.48, 2.52, 2.55, 2.58, 2.59, 2.6, 2.61, 2.64, 2.66]}, "next_atom_beyond_those_A": 3.45, "Voronoi_volume_A3": 14.0}, "nearest_atom_to_that_site_now_A": 2.24, "S_to_that_A": 2.45, "over_the_lowest_form_eV": {"r²SCAN": 0.69}}], "lowest_form_over_the_lowest_state_of_S_here_eV": {"r²SCAN": 0.7, "PBEsol": 0.77, "RPBE": 0.64}, "main_hops": [{"hop": 1, "between_forms": ["D", "E"], "atoms_that_move_A": [["S", 2.11]], "S_at_the_top": {"height_A": 0.46, "neighbours_A": {"Rh": [2.12, 2.12, 2.23, 2.36]}, "next_atom_beyond_those_A": 2.67, "Voronoi_volume_A3": 13.8, "Bader_charge_e": -0.31}, "top_over_its_two_ends_eV": {"r²SCAN": [0.46, 0.45]}, "top_over_the_lowest_form_eV": {"r²SCAN": 0.75}}, {"hop": 2, "between_forms": ["one that isn't listed", "one that isn't listed"], "atoms_that_move_A": [["Rh", 1.93]], "Rh_at_the_top": {"height_A": 0.48, "neighbours_A": {"Rh": [2.37, 2.5, 2.5, 2.73, 2.84]}, "next_atom_beyond_those_A": 3.07, "Voronoi_volume_A3": 17.3, "Bader_charge_e": 0.03}, "top_over_the_lowest_form_eV": {"r²SCAN": 0.94}}, {"hop": 3, "between_forms": ["F", "A"], "atoms_that_move_A": [["Rh", 2.34]], "Rh_at_the_top": {"height_A": 0.27, "neighbours_A": {"S": [2.34], "Rh": [2.39, 2.5, 2.61, 2.81, 2.86, 2.91]}, "next_atom_beyond_those_A": 3.18, "Voronoi_volume_A3": 16.7, "Bader_charge_e": 0.09}, "top_over_its_two_ends_eV": {"r²SCAN": [0.45, 0.96]}, "top_over_the_lowest_form_eV": {"r²SCAN": 0.96}}, {"hop": 4, "between_forms": ["B", "G"], "atoms_that_move_A": [["Rh", 2.42], ["S", 1.59]], "S_at_the_top": {"height_A": 0.45, "neighbours_A": {"Rh": [2.16, 2.21, 2.25, 2.27]}, "next_atom_beyond_those_A": 2.69, "Voronoi_volume_A3": 14.5, "Bader_charge_e": -0.3}, "top_over_its_two_ends_eV": {"r²SCAN": [1.24, 0.62]}, "top_over_the_lowest_form_eV": {"r²SCAN": 1.31}}], "lowest_route_along_[-111]": {"hops_in_a_repeat": 20, "repeat_A": {"[-111]": 6.58, "[1-45]": 0.0}, "highest_hop": 3, "migration_barrier_eV": {"r²SCAN": 0.96, "PBEsol": 1.06, "RPBE": 0.88}}, "lowest_route_along_[1-45]": {"hops_in_a_repeat": 8, "repeat_A": {"[-111]": 2.19, "[1-45]": 4.11}, "highest_hop": 4, "migration_barrier_eV": {"r²SCAN": 1.31, "PBEsol": 1.46, "RPBE": 1.16}}}, {"defect": "S as an interstitial, or on a site beside an interstitial Rh atom", "searched": {"PET-MAD": {"starts": 175, "forms": 53, "paths": 718}, "r²SCAN": {"forms": 6, "paths": 15, "further_tops_looked_at": 7}}, "forms": [{"form": "A", "S": {"height_A": 0.49, "neighbours_A": {"Rh": [2.24, 2.24, 2.26, 2.31, 2.31, 2.32, 2.56, 2.66, 2.71]}, "next_atom_beyond_those_A": 3.32, "Voronoi_volume_A3": 10.8, "from_the_nearest_Rh_site_A": 2.11, "Bader_charge_e": -0.37}, "over_the_lowest_form_eV": {"r²SCAN": 0.0}}, {"form": "B", "S": {"height_A": 0.3, "neighbours_A": {"Rh": [2.11, 2.14, 2.15, 2.2, 2.21]}, "next_atom_beyond_those_A": 2.9, "Voronoi_volume_A3": 11.8, "from_the_nearest_Rh_site_A": 1.74, "Bader_charge_e": -0.24}, "over_the_lowest_form_eV": {"r²SCAN": 0.92}}, {"form": "C", "S": {"height_A": 0.85, "neighbours_A": {"Rh": [2.09, 2.13, 2.13, 2.14, 2.19]}, "next_atom_beyond_those_A": 2.93, "Voronoi_volume_A3": 11.6, "from_the_nearest_Rh_site_A": 1.71, "Bader_charge_e": -0.2}, "over_the_lowest_form_eV": {"r²SCAN": 1.05}}, {"form": "D", "S": {"height_A": 0.03, "neighbours_A": {"Rh": [2.14, 2.15, 2.15, 2.18, 2.34]}, "next_atom_beyond_those_A": 3.02, "Voronoi_volume_A3": 12.5, "from_the_nearest_Rh_site_A": 1.26, "Bader_charge_e": -0.24}, "host_atoms_well_off_their_sites": 1, "over_the_lowest_form_eV": {"r²SCAN": 1.59}}], "lowest_form_over_the_lowest_state_of_S_here_eV": {"r²SCAN": 0.14, "PBEsol": 0.09, "RPBE": 0.1}, "main_hops": [{"hop": 1, "between_forms": ["A", "C"], "atoms_that_move_A": [["S", 1.7]], "S_at_the_top": {"height_A": 0.73, "neighbours_A": {"Rh": [2.11, 2.12, 2.13, 2.28, 2.38, 2.45]}, "next_atom_beyond_those_A": 2.86, "Voronoi_volume_A3": 11.4, "Bader_charge_e": -0.28}, "top_over_its_two_ends_eV": {"r²SCAN": [1.24, 0.19]}, "top_over_the_lowest_form_eV": {"r²SCAN": 1.24}}, {"hop": 2, "between_forms": ["B", "C"], "atoms_that_move_A": [["S", 1.56]], "S_at_the_top": {"height_A": 0.52, "neighbours_A": {"Rh": [2.07, 2.11, 2.11, 2.26, 2.3]}, "next_atom_beyond_those_A": 2.65, "Voronoi_volume_A3": 11.6, "Bader_charge_e": -0.24}, "top_over_its_two_ends_eV": {"r²SCAN": [0.35, 0.22]}, "top_over_the_lowest_form_eV": {"r²SCAN": 1.27}}, {"hop": 3, "between_forms": ["A", "D"], "atoms_that_move_A": [["S", 2.89], ["Rh", 0.92]], "S_at_the_top": {"height_A": 0.14, "neighbours_A": {"Rh": [2.16, 2.18, 2.22, 2.24]}, "next_atom_beyond_those_A": 2.64, "Voronoi_volume_A3": 13.0, "Bader_charge_e": -0.31}, "top_over_its_two_ends_eV": {"r²SCAN": [1.73, 0.14]}, "top_over_the_lowest_form_eV": {"r²SCAN": 1.73}}], "lowest_route_along_[-111]": {"hops_in_a_repeat": 6, "repeat_A": {"[-111]": 6.58, "[1-45]": 0.0}, "highest_hop": 2, "migration_barrier_eV": {"r²SCAN": 1.27, "PBEsol": 1.53, "RPBE": 1.17}}, "lowest_route_along_[1-45]": {"hops_in_a_repeat": 4, "repeat_A": {"[-111]": 2.2, "[1-45]": 4.1}, "highest_hop": 3, "migration_barrier_eV": {"r²SCAN": 1.73, "PBEsol": 2.04, "RPBE": 1.62}}}], "result": {"in the perfect crystal": {"carried_in_r²SCAN_by": "S in place of Rh, with one Rh vacancy", "activation_energy_eV": {"r²SCAN": 2.17, "PBEsol": 2.5, "RPBE": 2.07}}, "along [-111]": {"carried_in_r²SCAN_by": "S as an interstitial, or on a site beside an interstitial Rh atom", "activation_energy_eV": {"r²SCAN": 1.41, "PBEsol": 1.63, "RPBE": 1.27}}, "along [1-45]": {"carried_in_r²SCAN_by": "S as an interstitial, or on a site beside an interstitial Rh atom", "activation_energy_eV": {"r²SCAN": 1.87, "PBEsol": 2.13, "RPBE": 1.72}}, "segregation_energy_eV_negative_if_bound": {"r²SCAN": -1.55, "PBEsol": -1.66, "RPBE": -1.41}, "easiest_top_over_the_lowest_state_in_the_perfect_crystal_eV": {"r²SCAN": -0.14, "PBEsol": -0.03, "RPBE": -0.14}, "easiest_direction_less_the_perfect_crystal_eV": {"r²SCAN": -0.76, "PBEsol": -0.88, "RPBE": -0.8}, "agreement": "The methods agree on the sign. In r²SCAN, PBEsol and RPBE the activation energy is lower along the boundary. They span 0.12 eV, or 14% of the largest.", "with_the_segregation_energy_counted": {"about": "That difference plus the segregation energy is the change in the activation energy of the flux of S, while it's dilute and in equilibrium with the perfect crystal. A strongly bound one soon fills its sites, and then gains less.", "easiest_direction_less_the_perfect_crystal_eV": {"r²SCAN": -2.31, "PBEsol": -2.54, "RPBE": -2.22}, "agreement": "The methods agree on the sign. In r²SCAN, PBEsol and RPBE that flux has a lower activation energy along the boundary. They span 0.32 eV, or 13% of the largest."}, "log10_rates": {"about": "The common logarithm of (kT/h) exp(−E/kT), per second, with that activation energy as E. The prefactor is assumed, and entropies and correlation are left out, so it may be off by a few powers of ten.", "at_100_C": {"easiest direction": {"r²SCAN": -6.2, "PBEsol": -9.1, "RPBE": -4.3, "spread": 4.8}, "perfect crystal": {"r²SCAN": -16.4, "PBEsol": -20.9, "RPBE": -15.1, "spread": 5.8}}, "at_400_C": {"easiest direction": {"r²SCAN": 2.6, "PBEsol": 0.9, "RPBE": 3.6, "spread": 2.7}, "perfect crystal": {"r²SCAN": -3.1, "PBEsol": -5.6, "RPBE": -2.4, "spread": 3.2}}}}, "structures": {"of": "S as an interstitial, or on a site beside an interstitial Rh atom, at the boundary, relaxed in r²SCAN", "cell_A": [[8.7772, -4.1051, 0.0], [2.1943, 8.2103, 0.0], [0.0, 0.0, 24.8754]], "boundary_at_z_A": 12.44, "symbols": "Rh Rh Rh Rh Rh Rh Rh Rh Rh Rh Rh Rh Rh Rh Rh Rh Rh Rh Rh Rh Rh Rh Rh Rh Rh Rh Rh Rh Rh Rh Rh Rh Rh Rh Rh Rh Rh Rh Rh Rh Rh Rh Rh Rh Rh Rh Rh Rh Rh Rh Rh Rh Rh Rh Rh Rh Rh Rh Rh Rh Rh Rh Rh Rh Rh Rh Rh Rh Rh Rh Rh Rh Rh Rh Rh Rh Rh Rh Rh Rh Rh Rh Rh Rh Rh Rh Rh Rh Rh Rh Rh Rh Rh Rh Rh Rh Rh Rh Rh Rh Rh Rh Rh Rh Rh Rh Rh Rh Rh Rh Rh Rh Rh Rh Rh Rh Rh Rh Rh Rh Rh Rh Rh Rh Rh Rh Rh Rh Rh Rh Rh Rh Rh Rh Rh Rh Rh Rh Rh Rh Rh Rh Rh Rh S", "lowest_form_A": [[2.66, 3.67, 0.52], [0.66, 5.29, 0.85], [0.54, 2.43, 1.38], [-1.68, 3.95, 1.9], [1.61, 3.95, 22.97], [1.64, 6.53, 23.5], [-0.44, 1.18, 24.03], [-0.63, 3.67, 24.35], [9.25, 3.67, 0.52], [7.24, 5.29, 0.85], [7.12, 2.43, 1.38], [4.9, 3.95, 1.9], [8.19, 3.95, 22.97], [8.22, 6.53, 23.5], [6.14, 1.18, 24.03], [5.96, 3.67, 24.35], [7.05, 7.78, 0.52], [5.04, 9.39, 0.85], [4.93, 6.53, 1.38], [2.71, 8.06, 1.9], [6.0, 8.06, 22.97], [6.02, 10.64, 23.5], [3.95, 5.29, 24.03], [3.76, 7.78, 24.35], [2.75, 5.44, 2.41], [2.73, 2.77, 2.94], [0.53, 4.24, 3.4], [0.54, 1.61, 3.92], [-1.65, 3.08, 4.43], [2.74, 4.54, 4.94], [0.54, 6.0, 5.45], [0.53, 3.36, 5.93], [0.55, 0.74, 6.46], [2.73, 6.31, 6.94], [2.73, 3.66, 7.43], [0.53, 5.13, 7.96], [0.53, 2.48, 8.47], [-1.65, 3.96, 9.0], [2.71, 5.41, 9.42], [2.73, 2.75, 9.95], [0.54, 4.25, 10.49], [0.55, 1.68, 11.05], [2.62, 7.11, 11.48], [2.73, 4.44, 11.86], [-0.46, 4.53, 12.96], [1.52, 2.92, 13.34], [1.63, 5.77, 13.87], [3.9, 4.23, 14.34], [-0.54, 2.79, 14.9], [-0.52, 5.43, 15.42], [1.68, 3.97, 15.89], [1.66, 6.62, 16.42], [3.87, 5.13, 16.93], [-0.53, 3.68, 17.43], [1.66, 2.22, 17.93], [1.67, 4.85, 18.42], [1.66, 7.48, 18.95], [-0.53, 1.9, 19.43], [-0.53, 4.54, 19.93], [1.66, 3.09, 20.45], [1.65, 5.72, 20.95], [3.84, 4.25, 21.48], [-0.55, 2.78, 21.94], [-0.54, 5.44, 22.46], [9.33, 5.44, 2.41], [9.31, 2.77, 2.94], [7.12, 4.24, 3.4], [7.13, 1.61, 3.92], [4.93, 3.08, 4.43], [9.32, 4.54, 4.95], [7.13, 6.0, 5.45], [7.12, 3.36, 5.93], [7.13, 0.74, 6.46], [9.31, 6.31, 6.95], [9.31, 3.67, 7.45], [7.12, 5.13, 7.97], [7.12, 2.49, 8.47], [4.92, 3.94, 8.98], [9.33, 5.43, 9.47], [9.31, 2.76, 9.98], [7.16, 4.24, 10.5], [7.16, 1.68, 11.05], [9.22, 7.04, 11.57], [9.36, 4.54, 11.89], [6.22, 4.49, 12.97], [8.16, 2.9, 13.31], [8.29, 5.8, 13.84], [10.45, 4.29, 14.34], [6.07, 2.76, 14.89], [6.1, 5.41, 15.42], [8.27, 3.97, 15.87], [8.25, 6.6, 16.4], [10.44, 5.14, 16.9], [6.05, 3.66, 17.43], [8.24, 2.22, 17.93], [8.25, 4.85, 18.41], [8.24, 7.47, 18.95], [6.05, 1.89, 19.43], [6.05, 4.54, 19.93], [8.24, 3.08, 20.45], [8.24, 5.72, 20.95], [10.42, 4.25, 21.48], [6.03, 2.78, 21.94], [6.04, 5.44, 22.46], [7.14, 9.54, 2.41], [7.12, 6.88, 2.94], [4.92, 8.35, 3.39], [4.93, 5.72, 3.92], [2.74, 7.18, 4.42], [7.13, 8.64, 4.94], [4.93, 10.1, 5.44], [4.92, 7.46, 5.92], [4.94, 4.84, 6.46], [7.12, 10.41, 6.94], [7.12, 7.77, 7.44], [4.93, 9.22, 7.96], [4.92, 6.59, 8.47], [2.74, 8.07, 8.99], [7.13, 9.53, 9.46], [7.13, 6.89, 9.98], [4.96, 8.38, 10.51], [5.01, 5.71, 10.95], [7.04, 11.14, 11.55], [7.22, 8.66, 11.89], [3.93, 8.71, 12.97], [6.02, 7.09, 13.38], [6.08, 9.88, 13.84], [8.28, 8.37, 14.35], [3.84, 6.93, 14.98], [3.87, 9.55, 15.42], [6.08, 8.08, 15.91], [6.07, 10.71, 16.4], [8.25, 9.23, 16.91], [3.85, 7.8, 17.47], [6.05, 6.32, 17.93], [6.06, 8.95, 18.43], [6.04, 11.58, 18.94], [3.86, 6.0, 19.43], [3.85, 8.66, 19.96], [6.05, 7.19, 20.45], [6.04, 9.83, 20.96], [8.22, 8.35, 21.48], [3.84, 6.88, 21.94], [3.85, 9.55, 22.47], [4.0, 6.05, 12.93]], "top_of_the_easiest_route_A": [[2.66, 3.67, 0.52], [0.66, 5.29, 0.85], [0.54, 2.43, 1.38], [-1.68, 3.95, 1.9], [1.61, 3.95, 22.97], [1.64, 6.53, 23.5], [-0.44, 1.18, 24.03], [-0.63, 3.67, 24.35], [9.25, 3.67, 0.52], [7.24, 5.29, 0.85], [7.12, 2.43, 1.38], [4.9, 3.95, 1.9], [8.19, 3.95, 22.97], [8.22, 6.53, 23.5], [6.14, 1.18, 24.03], [5.96, 3.67, 24.35], [7.05, 7.78, 0.52], [5.04, 9.39, 0.85], [4.93, 6.53, 1.38], [2.71, 8.06, 1.9], [6.0, 8.06, 22.97], [6.02, 10.64, 23.5], [3.95, 5.29, 24.03], [3.76, 7.78, 24.35], [2.76, 5.44, 2.41], [2.74, 2.77, 2.94], [0.55, 4.24, 3.38], [0.56, 1.61, 3.92], [-1.63, 3.08, 4.41], [2.77, 4.54, 4.94], [0.58, 5.98, 5.42], [0.57, 3.36, 5.92], [0.58, 0.74, 6.46], [2.78, 6.31, 6.93], [2.77, 3.67, 7.44], [0.6, 5.13, 7.96], [0.58, 2.48, 8.47], [-1.62, 4.01, 8.83], [2.82, 5.44, 9.46], [2.8, 2.77, 9.97], [0.7, 4.3, 10.49], [0.7, 1.62, 11.02], [2.69, 7.03, 11.57], [2.86, 4.53, 11.91], [-0.42, 4.54, 12.92], [1.54, 2.93, 13.3], [1.66, 5.78, 13.83], [3.84, 4.28, 14.38], [-0.56, 2.77, 14.92], [-0.54, 5.46, 15.43], [1.63, 3.97, 15.87], [1.64, 6.59, 16.41], [3.81, 5.13, 16.92], [-0.57, 3.67, 17.44], [1.63, 2.22, 17.93], [1.64, 4.84, 18.42], [1.63, 7.47, 18.95], [-0.55, 1.89, 19.43], [-0.56, 4.53, 19.95], [1.64, 3.08, 20.45], [1.64, 5.72, 20.96], [3.82, 4.25, 21.48], [-0.56, 2.77, 21.94], [-0.55, 5.44, 22.47], [9.34, 5.44, 2.4], [9.32, 2.77, 2.93], [7.13, 4.25, 3.38], [7.14, 1.62, 3.9], [4.95, 3.08, 4.42], [9.35, 4.53, 4.92], [7.16, 5.99, 5.43], [7.15, 3.36, 5.9], [7.17, 0.76, 6.4], [9.35, 6.31, 6.91], [9.36, 3.64, 7.4], [7.16, 5.11, 7.94], [7.17, 2.5, 8.45], [4.99, 3.96, 8.99], [9.34, 5.32, 9.37], [9.37, 2.77, 9.98], [7.19, 4.26, 10.53], [7.2, 1.68, 10.99], [9.55, 7.09, 11.09], [9.46, 4.57, 11.87], [6.03, 4.51, 12.98], [8.12, 2.93, 13.29], [8.17, 5.52, 13.97], [10.45, 4.23, 14.35], [6.03, 2.84, 14.94], [6.0, 5.43, 15.45], [8.23, 3.93, 15.97], [8.2, 6.6, 16.46], [10.41, 5.13, 16.91], [6.02, 3.68, 17.47], [8.21, 2.19, 17.98], [8.22, 4.84, 18.44], [8.21, 7.47, 18.97], [6.02, 1.91, 19.47], [6.02, 4.55, 19.95], [8.22, 3.08, 20.47], [8.22, 5.72, 20.96], [10.41, 4.25, 21.48], [6.02, 2.78, 21.95], [6.04, 5.44, 22.47], [7.14, 9.55, 2.4], [7.13, 6.88, 2.93], [4.94, 8.35, 3.39], [4.95, 5.72, 3.92], [2.76, 7.18, 4.42], [7.15, 8.65, 4.93], [4.96, 10.1, 5.44], [4.96, 7.47, 5.92], [4.97, 4.84, 6.46], [7.16, 10.42, 6.94], [7.15, 7.78, 7.4], [4.97, 9.23, 7.97], [4.99, 6.6, 8.46], [2.8, 8.05, 8.98], [7.18, 9.53, 9.46], [7.18, 6.86, 9.91], [5.0, 8.34, 10.5], [5.0, 5.78, 11.03], [7.07, 11.14, 11.52], [7.2, 8.63, 11.89], [3.94, 8.63, 12.99], [5.89, 7.01, 13.33], [6.01, 9.95, 13.81], [8.1, 8.55, 14.55], [3.82, 6.88, 14.9], [3.82, 9.55, 15.4], [5.99, 8.08, 15.93], [6.02, 10.72, 16.4], [8.23, 9.25, 16.99], [3.81, 7.78, 17.43], [6.01, 6.32, 17.95], [6.02, 8.96, 18.43], [6.02, 11.58, 18.95], [3.83, 6.0, 19.43], [3.83, 8.65, 19.93], [6.02, 7.19, 20.46], [6.02, 9.83, 20.96], [8.21, 8.35, 21.49], [3.82, 6.88, 21.94], [3.84, 9.54, 22.47], [6.49, -0.91, 12.96]]}, "run_times": ["search for forms and paths on the learned potential PET-MAD, 32 runs (107 to 145 atoms): 2 to 1,682 s each on 8 vCPUs (AMD EPYC, Intel Xeon).", "search for forms and paths on the learned potential PET-MAD, 2 runs (143 to 145 atoms): 7,208 to 8,900 s each on 16 vCPUs (AMD EPYC, Intel Xeon).", "r²SCAN relaxations of forms, paths and saddles in the DFT code, 91 runs (107 to 145 atoms): 197 to 8,909 s each on 8 vCPUs (AMD EPYC, AMD EPYC 9755, Intel Xeon).", "r²SCAN single point, with a search for lower electronic states, in the DFT code, 23 runs (107 to 145 atoms): 33 to 59 s each on one H100.", "PBEsol stresses of the perfect crystal, for its lattice, in the DFT code (1 atoms): 6 s on 16 vCPUs (AMD EPYC).", "PBEsol single point, with a search for lower electronic states, in the DFT code, 9 runs (143 to 145 atoms): 23 to 30 s each on one H100.", "RPBE stresses of the perfect crystal, for its lattice, in the DFT code (1 atoms): 5 s on 16 vCPUs (AMD EPYC).", "RPBE single point, with a search for lower electronic states, in the DFT code, 9 runs (143 to 145 atoms): 25 to 44 s each on one H100.", "r²SCAN single point, with a search for lower electronic states, in the DFT code, 2 runs (108 to 144 atoms): 39 to 45 s each on one H200.", "PBEsol single point, with a search for lower electronic states, in the DFT code (144 atoms): 28 s on one H200.", "RPBE single point, with a search for lower electronic states, in the DFT code (144 atoms): 24 s on one H200.", "r²SCAN single point, with a search for lower electronic states, in the DFT code, 4 runs (108 to 109 atoms): 283 to 557 s each on 16 vCPUs (AMD EPYC, Intel Xeon).", "PBEsol single point, with a search for lower electronic states, in the DFT code, 6 runs (107 to 109 atoms): 139 to 1,728 s each on 8 vCPUs (AMD EPYC, Intel Xeon).", "RPBE single point, with a search for lower electronic states, in the DFT code, 6 runs (107 to 109 atoms): 259 to 1,487 s each on 8 vCPUs (AMD EPYC, Intel Xeon)."]}